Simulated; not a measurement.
{"material": "P4₂/mnm TaO₂(100) on Pnnm RuAs₂(010)", "family": "metals on semiconductors and insulators", "design": {"substrate": "RuAs2", "film": "TaO2", "fit": 1}, "method": "One abrupt interface between two stoichiometric slabs in vacuum, at 0 K, with the film strained to the substrate. Indices are on the axes of each space group's standard setting. Each crystal was relaxed beforehand in r²SCAN+rVV10 in VASP. The learned potential PET-MAD ranked its faces and endings, and with D3 chose the arrangement, and but for magnetic metals and some other magnets set the film's thinning and inner displacements and each slab's far face, which DFT holds as they are. r²SCAN+rVV10 in our DFT code (PAW, 480 eV, dipole correction) relaxed up to 6 Å on each side of the interface, and the same atoms of each slab alone, for up to three pairs of endings. The values are those of the pair with the highest work of separation less the cost of its two cuts, which is the potential's less what the bare slabs gain in DFT. Band edges are those of the unstrained bulk crystals in HSE06, plus any spin–orbit shift from r²SCAN in VASP, lined up by the atoms' potentials in each slab's middle, and followed to the interface along any field there.", "check_against_measurements": {"summary": "The barriers were compared with published measurements on 249 pairs, whatever face was measured and with a pair's two barriers related by its measured gap, and were 0.45 eV off for electrons and 0.53 for holes (root mean square), with the largest misses on wide gaps. Their differences between two substrates under one metal beat predicting none, though for electrons only narrowly without the gaps of over 5 eV, but those between two metals on one substrate didn't: they were 0.44 eV off against 0.38, though 70% of those measured at 0.2 eV or more had the right sign. The works were compared with those of 62 pairs, mostly from liquid drops on ceramics or glass and then raised by 28% (the median by which the solid metals' calculated surface energies exceed their liquids' measured surface tensions), and were 0.76 J/m² too high on average, most of all on nitrides, SiC and diamond, and their differences were worse than predicting none (1.04 against 0.54 J/m²). The dipole is unchecked. Where two metals' barriers were calculated to differ by 0.65 eV or more, the measured difference was typically a third of that, so a ranking of metals is the calculation's, and may not hold in real contacts. The 25 electron barriers that were calculated at 0.6 eV or less, with 1.5 eV or more for holes, were 0.5 eV too low on average. About a fifth of the library was added after this comparison: most of its magnets, ordered alloys and semimetals, every crystal of over 24 atoms, and those with Pr, Nd or a noble gas. Eleven electron barriers with those metals, seven of them Cr's, were then 0.77 eV off, or 0.43 without Cr on BN, which was 2.2 eV too low. Three more were stopped unfinished.", "properties": {"electron barrier": {"bar": "missed, with an error in a change of substrate of 0.63 eV, against a bar of 0.40 and 1.31 for predicting no change", "least_change_taken_as_resolved": "0.65 eV"}, "hole barrier": {"bar": "missed, with an error in a change of substrate of 0.80 eV, against a bar of 0.40 and 1.71 for predicting no change", "least_change_taken_as_resolved": "0.8 eV"}}, "failed": {"a barrier's change between two metals on one substrate": "an error of 0.44 eV, against a bar of 0.40 and 0.38 for predicting no change", "work of separation": "an error in a change of 1.04 J/m², against a bar of 0.45 and 0.54 for predicting no change"}}, "known_limit": "Against measurements of liquid metals on crystals with a gap, this method's works of separation did worse than predicting no change. They are those of ideal, clean faces, and can be many times the measured ones, above all on diamond, SiC and nitrides.", "warnings": ["Nothing tests how far the two crystals would react in time, or whether this interface could be grown. Other faces, endings or oxygen contents can give very different values."], "caution": "Some of these results are doubtful; see the notes after them.", "substrate": {"formula": "RuAs2", "space_group": "Pnnm", "lattice_lengths_A": [5.427, 6.193, 2.992], "face": "(010)", "cells_in_the_ending": 1, "outer_planes_before_relaxing": "As, Ru at 0.8 Å, As at 1.7 Å", "on_the_relaxed_bare_face": "each element's outermost atom lies at a depth of 0.0 Å for As and 1.0 Å for Ru", "hse06_gap_eV": 1.0, "r2scan_rvv10_gap_without_spin_orbit_coupling_eV": 0.62, "spin_orbit_coupling_included": true, "bare_ionisation_energy_eV": 5.89, "bare_electron_affinity_eV": 4.89}, "film": {"formula": "TaO2", "space_group": "P4_2/mnm", "lattice_lengths_A": [4.948, 4.948, 2.853], "face": "(100)", "cells_in_the_ending": 1, "outer_planes_before_relaxing": "O, Ta at 1.1 Å, O at 2.1 Å, O at 2.5 Å", "on_the_relaxed_bare_face": "each element's outermost atom lies at a depth of 0.0 Å for O and 1.4 Å for Ta", "note": "The lattice lengths are the unstrained crystal's, and the bare levels the strained film's.", "bare_work_function_eV": 5.03}, "fit": "6 cells of TaO₂(100) on 5 of RuAs₂(010), with [001] along [100], in 81.2 Å² and 210 atoms; the film is strained by +0.8% and −4.9% in the plane and +1.8% along its normal", "values": {"electron_barrier_eV": -0.03, "hole_barrier_eV": 1.03, "work_of_separation_J_per_m2": 0.6, "shortest_distance_across_A": 1.85, "interface_dipole_eV": 0.17}, "standard_errors": {"electron_barrier_eV": 0.2, "hole_barrier_eV": 0.2, "interface_dipole_eV": 0.2}, "definitions": {"electron_barrier_eV": "The substrate's conduction edge less the Fermi level.", "hole_barrier_eV": "The Fermi level less the substrate's valence edge.", "work_of_separation_J_per_m2": "The energy to part the interface into two relaxed slabs, with the film still strained.", "shortest_distance_across_A": "The shortest distance between an atom of the substrate and one of the film.", "interface_dipole_eV": "How far joining raises the film's levels against the substrate's, from where a common vacuum level puts them.", "standard_errors": "Rough allowances for tied endings, a field in a slab, charge in r²SCAN's bands or a semimetal's gap on the k-mesh. They aren't statistical, and leave out the method's own error."}, "search": ["the learned potential PET-MAD, with D3's dispersion, relaxed 32 placings, and has a work of separation of 0.66 J/m² for this one", "RuAs₂ ends, before relaxing and in one cell of its face, in As, Ru at 0.8 Å, As at 1.7 Å", "TaO₂ ends, before relaxing and in one cell of its face, in O, Ta at 1.1 Å, O at 2.1 Å, O at 2.5 Å"], "other_endings": [], "bonding": "shortest distance across 1.85 Å (O–As, the film's atom first); contacts within 1.17 times their covalent radii and 0.7 Å of both atoms' shortest: O–As 2.5 per nm² at 1.85–1.92 Å, O–Ru 3.7 per nm² at 2.21–2.35 Å, Ta–As 4.9 per nm² at 2.80–3.09 Å", "structure": {"cell_A": [[0.0, 5.427, 0.0], [-14.958, 0.0, 0.0], [0.0, 0.0, 50.4]], "symbols": "As Ru As As Ru As As Ru As As Ru As As Ru As As Ru As As Ru As As Ru As As Ru As As Ru As As Ru As As Ru As As Ru As As Ru As As Ru As As Ru As As Ru As As Ru As As Ru As As Ru As As Ru As As Ru As As Ru As As Ru As As Ru As As Ru As As Ru As As Ru As As Ru As As Ru As As Ru As As Ru As As Ru As As Ru As As Ru As As Ru As As Ru As As Ru As As Ru As As Ru As O Ta O O Ta O O Ta O O Ta O O Ta O O Ta O O Ta O O Ta O O Ta O O Ta O O Ta O O Ta O O Ta O O Ta O O Ta O O Ta O O Ta O O Ta O O Ta O O Ta O O Ta O O Ta O O Ta O O Ta O O Ta O O Ta O O Ta O O Ta O O Ta O O Ta O", "substrate_atoms": 120, "positions_from_the_learned_potential_A": [[-11.96, 4.52, 6.74], [-10.47, 2.79, 7.68], [-11.96, 0.96, 8.39], [-10.46, 3.65, 9.86], [-11.96, 0.01, 10.68], [-10.46, 1.77, 11.5], [-11.97, 4.5, 12.93], [-10.47, 2.71, 13.76], [-11.97, 0.93, 14.59], [-10.47, 3.64, 16.03], [-11.97, 0.0, 16.86], [-10.47, 1.79, 17.68], [-11.97, 4.5, 19.13], [-10.47, 2.71, 19.95], [-11.97, 0.93, 20.78], [-10.47, 3.64, 22.22], [-11.97, 0.0, 23.05], [-10.47, 1.79, 23.88], [-11.97, 4.52, 25.35], [-10.48, 2.73, 26.18], [-11.98, 0.93, 27.04], [-10.48, 3.75, 28.39], [-11.94, 0.07, 29.32], [-10.35, 1.87, 30.1], [-8.97, 4.52, 6.74], [-7.48, 2.79, 7.68], [-8.97, 0.96, 8.39], [-7.47, 3.65, 9.86], [-8.97, 0.01, 10.68], [-7.47, 1.77, 11.5], [-8.98, 4.5, 12.93], [-7.48, 2.71, 13.76], [-8.98, 0.93, 14.59], [-7.48, 3.64, 16.03], [-8.98, 0.0, 16.86], [-7.48, 1.79, 17.68], [-8.98, 4.5, 19.13], [-7.48, 2.71, 19.95], [-8.98, 0.93, 20.78], [-7.48, 3.64, 22.22], [-8.98, 0.0, 23.05], [-7.48, 1.79, 23.88], [-8.99, 4.48, 25.3], [-7.49, 2.72, 26.15], [-8.99, 0.93, 26.95], [-7.49, 3.77, 28.34], [-8.99, 0.06, 29.17], [-7.43, 1.78, 29.84], [-5.98, 4.52, 6.74], [-4.49, 2.79, 7.68], [-5.98, 0.96, 8.39], [-4.48, 3.65, 9.86], [-5.98, 0.01, 10.68], [-4.48, 1.77, 11.5], [-5.98, 4.5, 12.93], [-4.49, 2.71, 13.76], [-5.98, 0.93, 14.59], [-4.49, 3.64, 16.03], [-5.98, 0.0, 16.86], [-4.49, 1.79, 17.68], [-5.98, 4.5, 19.13], [-4.49, 2.71, 19.95], [-5.98, 0.93, 20.78], [-4.49, 3.64, 22.22], [-5.98, 0.0, 23.05], [-4.49, 1.79, 23.88], [-5.99, 4.49, 25.29], [-4.5, 2.71, 26.12], [-5.98, 0.91, 26.92], [-4.5, 3.66, 28.35], [-5.94, 0.03, 29.14], [-4.44, 1.83, 30.07], [-2.99, 4.52, 6.74], [-1.5, 2.79, 7.68], [-2.98, 0.96, 8.39], [-1.49, 3.65, 9.86], [-2.99, 0.01, 10.68], [-1.49, 1.77, 11.5], [-2.99, 4.5, 12.93], [-1.5, 2.71, 13.76], [-2.99, 0.93, 14.59], [-1.5, 3.64, 16.03], [-2.99, 0.0, 16.86], [-1.5, 1.79, 17.68], [-2.99, 4.5, 19.13], [-1.5, 2.71, 19.95], [-2.99, 0.93, 20.78], [-1.5, 3.64, 22.22], [-2.99, 0.0, 23.05], [-1.5, 1.79, 23.88], [-3.0, 4.47, 25.27], [-1.5, 2.71, 26.12], [-3.01, 0.92, 26.87], [-1.54, 3.8, 28.25], [-3.07, 0.06, 29.07], [-1.56, 1.79, 29.64], [-14.96, 4.52, 6.74], [-13.46, 2.79, 7.68], [-14.95, 0.96, 8.39], [-13.46, 3.65, 9.86], [-14.95, 0.01, 10.68], [-13.46, 1.77, 11.5], [0.0, 4.5, 12.93], [-13.46, 2.71, 13.76], [0.0, 0.93, 14.59], [-13.46, 3.64, 16.03], [0.0, 0.0, 16.86], [-13.46, 1.79, 17.68], [0.0, 4.5, 19.13], [-13.46, 2.71, 19.95], [0.0, 0.93, 20.78], [-13.46, 3.64, 22.22], [0.0, 0.0, 23.05], [-13.46, 1.79, 23.88], [-14.94, 4.48, 25.29], [-13.45, 2.72, 26.17], [-14.91, 0.91, 26.92], [-13.45, 3.65, 28.49], [-0.02, 0.02, 29.14], [-13.57, 1.82, 30.16], [-0.17, 1.89, 43.66], [-0.55, 0.53, 42.33], [-11.84, 1.89, 41.6], [-14.17, 0.53, 40.98], [-12.99, 1.88, 39.91], [-11.8, 0.52, 38.92], [-14.34, 1.89, 38.49], [-0.51, 0.53, 37.41], [-11.7, 1.89, 36.49], [-14.08, 0.55, 35.95], [-12.84, 1.88, 34.83], [-11.45, 0.4, 34.33], [-14.45, 1.91, 33.66], [-0.45, 0.53, 32.58], [-12.17, 1.86, 32.65], [-10.15, 1.89, 43.66], [-10.52, 0.53, 42.33], [-6.85, 1.89, 41.6], [-9.18, 0.53, 40.98], [-8.0, 1.88, 39.91], [-6.82, 0.52, 38.92], [-9.35, 1.89, 38.49], [-10.48, 0.53, 37.41], [-6.67, 1.88, 36.39], [-9.14, 0.52, 35.92], [-8.01, 1.94, 34.89], [-6.83, 0.52, 33.91], [-9.33, 1.86, 33.37], [-10.66, 0.52, 32.54], [-7.01, 1.94, 31.66], [-5.16, 1.89, 43.66], [-5.53, 0.53, 42.33], [-1.87, 1.89, 41.6], [-4.2, 0.53, 40.98], [-3.02, 1.88, 39.91], [-1.83, 0.52, 38.92], [-4.36, 1.89, 38.49], [-5.49, 0.53, 37.41], [-1.65, 1.88, 36.36], [-4.14, 0.54, 35.91], [-3.0, 1.95, 34.89], [-1.88, 0.51, 33.84], [-4.32, 1.86, 33.39], [-5.59, 0.56, 32.46], [-1.51, 1.96, 31.52], [-0.17, 4.6, 43.66], [-0.55, 3.25, 42.33], [-11.84, 4.6, 41.6], [-14.17, 3.24, 40.98], [-12.99, 4.6, 39.91], [-11.8, 3.24, 38.92], [-14.34, 4.6, 38.49], [-0.51, 3.24, 37.41], [-11.76, 4.6, 36.64], [-14.07, 3.22, 35.95], [-12.9, 4.6, 35.05], [-11.49, 3.36, 34.29], [-13.99, 4.65, 33.33], [-0.38, 3.3, 32.52], [-11.48, 4.58, 31.38], [-10.15, 4.6, 43.66], [-10.52, 3.25, 42.33], [-6.85, 4.6, 41.6], [-9.18, 3.24, 40.98], [-8.0, 4.6, 39.91], [-6.82, 3.24, 38.92], [-9.35, 4.6, 38.49], [-10.48, 3.24, 37.41], [-6.67, 4.6, 36.36], [-9.18, 3.26, 35.93], [-8.02, 4.55, 34.86], [-6.76, 3.25, 33.87], [-9.27, 4.56, 33.18], [-10.66, 3.18, 32.5], [-5.98, 4.6, 31.12], [-5.16, 4.6, 43.66], [-5.53, 3.25, 42.33], [-1.87, 4.6, 41.6], [-4.2, 3.24, 40.98], [-3.02, 4.6, 39.91], [-1.83, 3.24, 38.92], [-4.36, 4.6, 38.49], [-5.49, 3.24, 37.41], [-1.66, 4.6, 36.34], [-4.18, 3.25, 35.93], [-3.03, 4.56, 34.87], [-1.82, 3.29, 33.8], [-4.27, 4.59, 33.21], [-5.52, 3.17, 32.39], [-0.45, 4.66, 31.12]], "relaxed_positions_A": [[-11.96, 4.52, 6.74], [-10.47, 2.79, 7.68], [-11.96, 0.96, 8.39], [-10.46, 3.65, 9.86], [-11.96, 0.01, 10.68], [-10.46, 1.77, 11.5], [-11.97, 4.5, 12.93], [-10.47, 2.71, 13.76], [-11.97, 0.93, 14.59], [-10.47, 3.64, 16.03], [-11.97, 0.0, 16.86], [-10.47, 1.79, 17.68], [-11.97, 4.5, 19.13], [-10.47, 2.71, 19.95], [-11.97, 0.93, 20.78], [-10.47, 3.64, 22.22], [-11.97, 0.0, 23.05], [-10.47, 1.79, 23.88], [-11.96, 4.51, 25.33], [-10.46, 2.72, 26.14], [-11.95, 0.94, 27.02], [-10.47, 3.73, 28.35], [-11.83, 0.1, 29.24], [-10.35, 1.91, 30.03], [-8.97, 4.52, 6.74], [-7.48, 2.79, 7.68], [-8.97, 0.96, 8.39], [-7.47, 3.65, 9.86], [-8.97, 0.01, 10.68], [-7.47, 1.77, 11.5], [-8.98, 4.5, 12.93], [-7.48, 2.71, 13.76], [-8.98, 0.93, 14.59], [-7.48, 3.64, 16.03], [-8.98, 0.0, 16.86], [-7.48, 1.79, 17.68], [-8.98, 4.5, 19.13], [-7.48, 2.71, 19.95], [-8.98, 0.93, 20.78], [-7.48, 3.64, 22.22], [-8.98, 0.0, 23.05], [-7.48, 1.79, 23.88], [-8.98, 4.47, 25.29], [-7.49, 2.69, 26.15], [-8.99, 0.92, 26.92], [-7.49, 3.74, 28.35], [-8.97, 0.08, 29.13], [-7.46, 1.77, 29.86], [-5.98, 4.52, 6.74], [-4.49, 2.79, 7.68], [-5.98, 0.96, 8.39], [-4.48, 3.65, 9.86], [-5.98, 0.01, 10.68], [-4.48, 1.77, 11.5], [-5.98, 4.5, 12.93], [-4.49, 2.71, 13.76], [-5.98, 0.93, 14.59], [-4.49, 3.64, 16.03], [-5.98, 0.0, 16.86], [-4.49, 1.79, 17.68], [-5.98, 4.5, 19.13], [-4.49, 2.71, 19.95], [-5.98, 0.93, 20.78], [-4.49, 3.64, 22.22], [-5.98, 0.0, 23.05], [-4.49, 1.79, 23.88], [-5.98, 4.48, 25.29], [-4.51, 2.69, 26.14], [-5.99, 0.9, 26.93], [-4.54, 3.64, 28.37], [-6.03, 0.03, 29.15], [-4.53, 1.86, 30.1], [-2.99, 4.52, 6.74], [-1.5, 2.79, 7.68], [-2.98, 0.96, 8.39], [-1.49, 3.65, 9.86], [-2.99, 0.01, 10.68], [-1.49, 1.77, 11.5], [-2.99, 4.5, 12.93], [-1.5, 2.71, 13.76], [-2.99, 0.93, 14.59], [-1.5, 3.64, 16.03], [-2.99, 0.0, 16.86], [-1.5, 1.79, 17.68], [-2.99, 4.5, 19.13], [-1.5, 2.71, 19.95], [-2.99, 0.93, 20.78], [-1.5, 3.64, 22.22], [-2.99, 0.0, 23.05], [-1.5, 1.79, 23.88], [-2.99, 4.46, 25.3], [-1.49, 2.71, 26.17], [-3.02, 0.91, 26.92], [-1.52, 3.85, 28.38], [-3.28, 0.07, 29.11], [-1.54, 1.67, 29.58], [-14.96, 4.52, 6.74], [-13.46, 2.79, 7.68], [-14.95, 0.96, 8.39], [-13.46, 3.65, 9.86], [-14.95, 0.01, 10.68], [-13.46, 1.77, 11.5], [0.0, 4.5, 12.93], [-13.46, 2.71, 13.76], [0.0, 0.93, 14.59], [-13.46, 3.64, 16.03], [0.0, 0.0, 16.86], [-13.46, 1.79, 17.68], [0.0, 4.5, 19.13], [-13.46, 2.71, 19.95], [0.0, 0.93, 20.78], [-13.46, 3.64, 22.22], [0.0, 0.0, 23.05], [-13.46, 1.79, 23.88], [-14.94, 4.48, 25.31], [-13.43, 2.72, 26.15], [-14.86, 0.91, 26.97], [-13.39, 3.64, 28.45], [0.22, 0.02, 29.15], [-13.54, 1.85, 30.17], [-0.29, 1.84, 43.84], [-0.66, 0.48, 42.51], [-11.95, 1.84, 41.77], [-14.29, 0.48, 41.16], [-13.11, 1.83, 40.08], [-11.92, 0.48, 39.1], [-14.45, 1.84, 38.67], [-0.62, 0.48, 37.58], [-11.84, 1.83, 36.69], [-14.24, 0.47, 36.14], [-13.04, 1.89, 35.14], [-11.78, 0.44, 34.34], [-14.42, 1.86, 33.7], [-0.56, 0.49, 32.69], [-12.1, 1.8, 32.28], [-10.26, 1.84, 43.84], [-10.64, 0.48, 42.51], [-6.97, 1.84, 41.77], [-9.3, 0.48, 41.16], [-8.12, 1.83, 40.08], [-6.93, 0.48, 39.1], [-9.47, 1.84, 38.67], [-10.6, 0.48, 37.58], [-6.8, 1.84, 36.53], [-9.31, 0.47, 36.07], [-8.12, 1.87, 35.07], [-6.97, 0.46, 34.01], [-9.41, 1.81, 33.48], [-10.74, 0.44, 32.73], [-7.09, 1.93, 31.67], [-5.28, 1.84, 43.84], [-5.65, 0.48, 42.51], [-1.98, 1.84, 41.77], [-4.32, 0.48, 41.16], [-3.13, 1.83, 40.08], [-1.95, 0.48, 39.1], [-4.48, 1.84, 38.67], [-5.61, 0.48, 37.58], [-1.77, 1.83, 36.5], [-4.28, 0.49, 36.06], [-3.1, 1.88, 35.04], [-1.99, 0.46, 33.93], [-4.4, 1.85, 33.49], [-5.72, 0.55, 32.63], [-1.53, 1.88, 31.49], [-0.29, 4.55, 43.84], [-0.66, 3.2, 42.51], [-11.95, 4.55, 41.77], [-14.29, 3.19, 41.16], [-13.11, 4.55, 40.08], [-11.92, 3.19, 39.1], [-14.45, 4.55, 38.67], [-0.62, 3.19, 37.58], [-11.81, 4.56, 36.67], [-14.25, 3.19, 36.16], [-13.06, 4.51, 35.17], [-11.78, 3.23, 34.22], [-14.18, 4.6, 33.5], [-0.45, 3.26, 32.57], [-11.27, 4.63, 31.33], [-10.26, 4.55, 43.84], [-10.64, 3.2, 42.51], [-6.97, 4.55, 41.77], [-9.3, 3.19, 41.16], [-8.12, 4.55, 40.08], [-6.93, 3.19, 39.1], [-9.47, 4.55, 38.67], [-10.6, 3.19, 37.58], [-6.79, 4.55, 36.51], [-9.34, 3.18, 36.07], [-8.14, 4.51, 35.05], [-6.9, 3.19, 33.98], [-9.36, 4.49, 33.4], [-10.68, 3.11, 32.54], [-5.99, 4.64, 31.21], [-5.28, 4.55, 43.84], [-5.65, 3.2, 42.51], [-1.98, 4.55, 41.77], [-4.32, 3.19, 41.16], [-3.13, 4.55, 40.08], [-1.95, 3.19, 39.1], [-4.48, 4.55, 38.67], [-5.61, 3.19, 37.58], [-1.78, 4.55, 36.48], [-4.3, 3.19, 36.07], [-3.12, 4.52, 35.03], [-1.91, 3.22, 33.89], [-4.39, 4.58, 33.4], [-5.63, 3.18, 32.53], [-0.41, 4.66, 31.18]], "largest_force_eV_per_A": 0.041}, "notes_on_the_results": {"warnings": ["The Fermi level has reached r²SCAN's own conduction band, whose carriers hold it back, so the barriers are less sure. The edges are read just behind the relaxed atoms.", "A negative barrier's size isn't reliable, since the edges were corrected after the charge had settled, and the k-mesh misses the band's extremum. It means that there is little or no barrier, and that the other is about the gap.", "The joined cell has rearranged, moving an atom of O in TaO₂ by 1.3 Å, and another search could end elsewhere.", "Alone, the slab of TaO₂ has rearranged, moving an atom of O by 1.4 Å. Its bare levels are that slab's, and the work is measured against it."]}, "run_times": ["structure search with the learned potential PET-MAD and D3 (210 atoms): 314 s on 16 vCPUs (Intel Xeon).", "r²SCAN+rVV10 potentials and edges of a bulk crystal in our DFT code (6 atoms): 9 s on 16 vCPUs (AMD EPYC).", "HSE06 band edges of a bulk crystal in our DFT code (6 atoms): 8 s on 16 vCPUs (AMD EPYC).", "r²SCAN+rVV10 relaxation of a slab in our DFT code, 3 runs (90 to 210 atoms): 390 to 3,925 s each on 16 vCPUs (AMD EPYC, Intel Xeon).", "r²SCAN+rVV10 single point of a slab in our DFT code, 3 runs (90 to 210 atoms): 51 to 623 s each on 16 vCPUs (AMD EPYC)."]}